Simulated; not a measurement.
{"material": "I4₁/amd WB(001) on P6₃/mmc MoS₂(0001)", "family": "metals on semiconductors and insulators", "design": {"substrate": "MoS2", "film": "WB", "fit": 1}, "method": "One abrupt interface between two stoichiometric slabs in vacuum, at 0 K, with the film strained to the substrate. Indices are on the axes of each space group's standard setting. Each crystal was relaxed beforehand in r²SCAN+rVV10 in VASP. The learned potential PET-MAD ranked its faces and endings, and with D3 chose the arrangement, and but for magnetic metals and some other magnets set the film's thinning and inner displacements and each slab's far face, which DFT holds as they are. r²SCAN+rVV10 in our DFT code (PAW, 480 eV, dipole correction) relaxed up to 6 Å on each side of the interface, and the same atoms of each slab alone, for up to three pairs of endings. The values are those of the pair with the highest work of separation less the cost of its two cuts, which is the potential's less what the bare slabs gain in DFT. Band edges are those of the unstrained bulk crystals in HSE06, plus any spin–orbit shift from r²SCAN in VASP, lined up by the atoms' potentials in each slab's middle, and followed to the interface along any field there.", "check_against_measurements": {"summary": "The barriers were compared with published measurements on 249 pairs, whatever face was measured and with a pair's two barriers related by its measured gap, and were 0.45 eV off for electrons and 0.53 for holes (root mean square), with the largest misses on wide gaps. Their differences between two substrates under one metal beat predicting none, though for electrons only narrowly without the gaps of over 5 eV, but those between two metals on one substrate didn't: they were 0.44 eV off against 0.38, though 70% of those measured at 0.2 eV or more had the right sign. The works were compared with those of 62 pairs, mostly from liquid drops on ceramics or glass and then raised by 28% (the median by which the solid metals' calculated surface energies exceed their liquids' measured surface tensions), and were 0.76 J/m² too high on average, most of all on nitrides, SiC and diamond, and their differences were worse than predicting none (1.04 against 0.54 J/m²). The dipole is unchecked. Where two metals' barriers were calculated to differ by 0.65 eV or more, the measured difference was typically a third of that, so a ranking of metals is the calculation's, and may not hold in real contacts. The 25 electron barriers that were calculated at 0.6 eV or less, with 1.5 eV or more for holes, were 0.5 eV too low on average. About a fifth of the library was added after this comparison: most of its magnets, ordered alloys and semimetals, every crystal of over 24 atoms, and those with Pr, Nd or a noble gas. Eleven electron barriers with those metals, seven of them Cr's, were then 0.77 eV off, or 0.43 without Cr on BN, which was 2.2 eV too low. Three more were stopped unfinished.", "properties": {"electron barrier": {"bar": "missed, with an error in a change of substrate of 0.63 eV, against a bar of 0.40 and 1.31 for predicting no change", "least_change_taken_as_resolved": "0.65 eV"}, "hole barrier": {"bar": "missed, with an error in a change of substrate of 0.80 eV, against a bar of 0.40 and 1.71 for predicting no change", "least_change_taken_as_resolved": "0.8 eV"}}, "failed": {"a barrier's change between two metals on one substrate": "an error of 0.44 eV, against a bar of 0.40 and 0.38 for predicting no change", "work of separation": "an error in a change of 1.04 J/m², against a bar of 0.45 and 0.54 for predicting no change"}}, "known_limit": "Against measurements of liquid metals on crystals with a gap, this method's works of separation did worse than predicting no change. They are those of ideal, clean faces, and can be many times the measured ones, above all on diamond, SiC and nitrides.", "warnings": ["Nothing tests how far the two crystals would react in time, or whether this interface could be grown. Other faces, endings or oxygen contents can give very different values."], "substrate": {"formula": "MoS2", "space_group": "P6_3/mmc", "lattice_lengths_A": [3.175, 3.175, 12.402], "face": "(0001)", "cells_in_the_ending": 1, "outer_planes_before_relaxing": "S, Mo at 1.6 Å", "on_the_relaxed_bare_face": "each element's outermost atom lies at a depth of 0.0 Å for S and 1.6 Å for Mo", "hse06_gap_eV": 1.45, "r2scan_rvv10_gap_without_spin_orbit_coupling_eV": 1.01, "spin_orbit_coupling_included": true, "bare_ionisation_energy_eV": 5.73, "bare_electron_affinity_eV": 4.29}, "film": {"formula": "WB", "space_group": "I4_1/amd", "lattice_lengths_A": [3.123, 3.123, 16.836], "face": "(001)", "cells_in_the_ending": 1, "outer_planes_before_relaxing": "B, W at 0.7 Å, W at 2.5 Å", "on_the_relaxed_bare_face": "each element's outermost atom lies at a depth of 0.0 Å for B and 0.4 Å for W", "note": "The lattice lengths are the unstrained crystal's, and the bare levels the strained film's.", "bare_work_function_eV": 4.62}, "fit": "7 cells of WB(001) on 8 of MoS₂(0001), with [010] along [11-20], in 69.8 Å² and 180 atoms; the film is strained by +1.7% and +0.6% in the plane and −0.7% along its normal", "values": {"electron_barrier_eV": 0.37, "hole_barrier_eV": 1.07, "work_of_separation_J_per_m2": 0.81, "shortest_distance_across_A": 2.49, "interface_dipole_eV": -0.04}, "standard_errors": {}, "definitions": {"electron_barrier_eV": "The substrate's conduction edge less the Fermi level.", "hole_barrier_eV": "The Fermi level less the substrate's valence edge.", "work_of_separation_J_per_m2": "The energy to part the interface into two relaxed slabs, with the film still strained.", "shortest_distance_across_A": "The shortest distance between an atom of the substrate and one of the film.", "interface_dipole_eV": "How far joining raises the film's levels against the substrate's, from where a common vacuum level puts them."}, "search": ["the learned potential PET-MAD, with D3's dispersion, relaxed 32 placings, and has a work of separation of 0.62 J/m² for this one", "MoS₂ ends, before relaxing and in one cell of its face, in S, Mo at 1.6 Å", "WB ends, before relaxing and in one cell of its face, in B, W at 0.7 Å, W at 2.5 Å"], "other_endings": [], "bonding": "shortest distance across 2.49 Å (W–S, the film's atom first); contacts within 1.17 times their covalent radii and 0.7 Å of both atoms' shortest: W–S 7.2 per nm² at 2.49–2.68 Å", "structure": {"cell_A": [[3.175, 0.0, 0.0], [-0.0, 21.995, 0.0], [0.0, 0.0, 50.4]], "symbols": "S Mo S S Mo S S Mo S S Mo S S Mo S S Mo S S Mo S S Mo S S Mo S S Mo S S Mo S S Mo S S Mo S S Mo S S Mo S S Mo S S Mo S S Mo S S Mo S S Mo S S Mo S S Mo S S Mo S S Mo S S Mo S S Mo S S Mo S S Mo S S Mo S S Mo S S Mo S S Mo S B W W B B W W B B W W B B W W B B W W B B W W B B W W B B W W B B W W B B W W B B W W B B W W B B W W B B W W B B W W B B W W B B W W B B W W B B W W B B W W B B W W B", "substrate_atoms": 96, "positions_from_the_learned_potential_A": [[1.59, 0.92, 7.53], [3.17, 1.83, 9.08], [1.59, 0.92, 10.64], [3.17, 1.83, 13.69], [1.59, 0.92, 15.24], [3.17, 1.83, 16.8], [1.59, 0.92, 19.89], [3.17, 1.83, 21.45], [1.59, 0.92, 23.0], [0.1, 1.76, 26.44], [1.71, 0.93, 28.05], [0.2, 2.0, 29.55], [3.17, 3.67, 7.53], [1.59, 4.58, 9.08], [3.17, 3.67, 10.64], [1.59, 4.58, 13.69], [-0.0, 3.67, 15.24], [1.59, 4.58, 16.8], [-0.0, 3.67, 19.89], [1.59, 4.58, 21.45], [-0.0, 3.67, 23.0], [1.59, 4.45, 26.17], [0.01, 3.73, 27.85], [1.54, 4.83, 29.3], [1.59, 6.42, 7.53], [3.17, 7.33, 9.08], [1.59, 6.42, 10.64], [3.17, 7.33, 13.69], [1.59, 6.42, 15.24], [3.17, 7.33, 16.8], [1.59, 6.42, 19.89], [3.17, 7.33, 21.45], [1.59, 6.42, 23.0], [0.02, 7.21, 25.88], [1.61, 6.43, 27.53], [0.04, 7.47, 28.97], [3.17, 9.17, 7.53], [1.59, 10.08, 9.08], [3.17, 9.17, 10.64], [1.59, 10.08, 13.69], [3.17, 9.16, 15.24], [1.59, 10.08, 16.8], [3.17, 9.16, 19.89], [1.59, 10.08, 21.45], [3.17, 9.16, 23.0], [1.61, 10.07, 25.74], [0.02, 9.15, 27.3], [1.61, 10.05, 28.84], [1.59, 11.92, 7.53], [3.17, 12.83, 9.08], [1.59, 11.92, 10.64], [3.17, 12.83, 13.69], [1.59, 11.91, 15.24], [3.17, 12.83, 16.8], [1.59, 11.91, 19.89], [3.17, 12.83, 21.45], [1.59, 11.91, 23.0], [0.03, 12.91, 25.86], [1.63, 11.87, 27.34], [0.04, 12.63, 28.95], [3.17, 14.66, 7.53], [1.59, 15.58, 9.08], [3.17, 14.67, 10.64], [1.59, 15.58, 13.69], [-0.0, 14.66, 15.24], [1.59, 15.58, 16.8], [-0.0, 14.66, 19.89], [1.59, 15.58, 21.45], [-0.0, 14.66, 23.0], [1.6, 15.66, 26.13], [3.17, 14.6, 27.61], [1.56, 15.31, 29.26], [1.59, 17.41, 7.53], [3.17, 18.33, 9.08], [1.59, 17.41, 10.64], [-0.0, 18.33, 13.69], [1.59, 17.41, 15.24], [-0.0, 18.33, 16.8], [1.59, 17.41, 19.89], [-0.0, 18.33, 21.45], [1.59, 17.41, 23.0], [0.1, 18.35, 26.41], [1.71, 17.3, 27.9], [0.19, 18.15, 29.53], [3.17, 20.16, 7.53], [1.59, 21.08, 9.08], [3.17, 20.16, 10.64], [1.59, 21.08, 13.69], [-0.0, 20.16, 15.24], [1.59, 21.08, 16.8], [-0.0, 20.16, 19.89], [1.59, 21.08, 21.45], [-0.0, 20.16, 23.0], [1.58, 21.05, 26.51], [3.15, 20.11, 28.06], [1.5, 21.07, 29.61], [2.47, 13.23, 42.87], [0.88, 14.8, 42.39], [2.47, 13.23, 40.58], [0.88, 14.8, 39.96], [2.47, 14.8, 38.87], [0.88, 16.37, 38.19], [2.47, 14.81, 36.43], [0.89, 13.24, 35.74], [0.89, 14.82, 34.65], [2.47, 16.39, 34.03], [0.95, 14.81, 32.14], [2.46, 16.38, 31.8], [2.47, 10.09, 42.87], [0.88, 11.66, 42.39], [2.47, 10.09, 40.58], [0.88, 11.66, 39.96], [2.47, 11.66, 38.87], [0.88, 13.23, 38.19], [2.47, 11.66, 36.43], [0.88, 10.09, 35.74], [0.88, 11.67, 34.65], [2.48, 13.25, 34.03], [0.87, 11.66, 32.21], [2.48, 13.23, 31.77], [2.47, 6.94, 42.87], [0.88, 8.51, 42.39], [2.47, 6.94, 40.58], [0.88, 8.52, 39.96], [2.47, 8.52, 38.87], [0.88, 10.09, 38.19], [2.47, 8.51, 36.43], [0.89, 6.94, 35.74], [0.89, 8.51, 34.65], [2.47, 10.09, 34.05], [0.88, 8.52, 32.21], [2.48, 10.09, 31.78], [2.47, 3.8, 42.87], [0.88, 5.37, 42.39], [2.47, 3.8, 40.58], [0.88, 5.37, 39.96], [2.47, 5.37, 38.87], [0.88, 6.95, 38.19], [2.47, 5.37, 36.43], [0.88, 3.8, 35.74], [0.89, 5.36, 34.65], [2.48, 6.92, 34.03], [0.95, 5.36, 32.14], [2.48, 6.95, 31.77], [2.47, 0.66, 42.87], [0.88, 2.23, 42.39], [2.47, 0.66, 40.58], [0.88, 2.23, 39.96], [2.47, 2.23, 38.87], [0.88, 3.8, 38.19], [2.47, 2.23, 36.44], [0.88, 0.66, 35.75], [0.88, 2.23, 34.67], [2.47, 3.79, 34.04], [0.78, 2.22, 32.12], [2.46, 3.8, 31.8], [2.47, 19.51, 42.87], [0.88, 21.08, 42.39], [2.47, 19.51, 40.58], [0.88, 21.09, 39.96], [2.47, 21.09, 38.87], [0.88, 0.66, 38.19], [2.47, 21.08, 36.44], [0.88, 19.51, 35.75], [0.88, 21.08, 34.68], [2.47, 0.66, 34.05], [0.97, 21.09, 32.13], [2.46, 0.65, 31.83], [2.47, 16.37, 42.87], [0.88, 17.94, 42.39], [2.47, 16.37, 40.58], [0.88, 17.94, 39.96], [2.47, 17.94, 38.87], [0.88, 19.51, 38.19], [2.47, 17.94, 36.44], [0.88, 16.38, 35.74], [0.88, 17.95, 34.67], [2.47, 19.51, 34.05], [0.78, 17.96, 32.12], [2.46, 19.52, 31.83]], "relaxed_positions_A": [[1.59, 0.92, 7.53], [3.17, 1.83, 9.08], [1.59, 0.92, 10.64], [3.17, 1.83, 13.69], [1.59, 0.92, 15.24], [3.17, 1.83, 16.8], [1.59, 0.92, 19.89], [3.17, 1.83, 21.45], [1.59, 0.92, 23.0], [0.11, 1.81, 26.51], [1.71, 0.94, 28.09], [0.21, 2.0, 29.6], [3.17, 3.67, 7.53], [1.59, 4.58, 9.08], [3.17, 3.67, 10.64], [1.59, 4.58, 13.69], [0.0, 3.67, 15.24], [1.59, 4.58, 16.8], [0.0, 3.67, 19.89], [1.59, 4.58, 21.45], [0.0, 3.67, 23.0], [1.56, 4.48, 26.29], [-0.02, 3.75, 27.94], [1.48, 4.87, 29.43], [1.59, 6.42, 7.53], [3.17, 7.33, 9.08], [1.59, 6.42, 10.64], [3.17, 7.33, 13.69], [1.59, 6.42, 15.24], [3.17, 7.33, 16.8], [1.59, 6.42, 19.89], [3.17, 7.33, 21.45], [1.59, 6.42, 23.0], [0.01, 7.23, 25.96], [1.59, 6.46, 27.61], [0.03, 7.5, 29.06], [3.17, 9.17, 7.53], [1.59, 10.08, 9.08], [3.17, 9.17, 10.64], [1.59, 10.08, 13.69], [3.17, 9.16, 15.24], [1.59, 10.08, 16.8], [3.17, 9.16, 19.89], [1.59, 10.08, 21.45], [3.17, 9.16, 23.0], [1.59, 10.08, 25.82], [0.0, 9.16, 27.37], [1.58, 10.03, 28.93], [1.59, 11.92, 7.53], [3.17, 12.83, 9.08], [1.59, 11.92, 10.64], [3.17, 12.83, 13.69], [1.59, 11.91, 15.24], [3.17, 12.83, 16.8], [1.59, 11.91, 19.89], [3.17, 12.83, 21.45], [1.59, 11.91, 23.0], [0.02, 12.91, 25.97], [1.61, 11.86, 27.43], [0.03, 12.59, 29.06], [3.17, 14.66, 7.53], [1.59, 15.58, 9.08], [3.17, 14.67, 10.64], [1.59, 15.58, 13.69], [0.0, 14.66, 15.24], [1.59, 15.58, 16.8], [0.0, 14.66, 19.89], [1.59, 15.58, 21.45], [0.0, 14.66, 23.0], [1.56, 15.62, 26.29], [3.13, 14.56, 27.74], [1.5, 15.28, 29.42], [1.59, 17.41, 7.53], [3.17, 18.33, 9.08], [1.59, 17.41, 10.64], [0.0, 18.33, 13.69], [1.59, 17.41, 15.24], [0.0, 18.33, 16.8], [1.59, 17.41, 19.89], [0.0, 18.33, 21.45], [1.59, 17.41, 23.0], [0.11, 18.31, 26.52], [1.71, 17.29, 28.01], [0.19, 18.16, 29.6], [3.17, 20.16, 7.53], [1.59, 21.08, 9.08], [3.17, 20.16, 10.64], [1.59, 21.08, 13.69], [0.0, 20.16, 15.24], [1.59, 21.08, 16.8], [0.0, 20.16, 19.89], [1.59, 21.08, 21.45], [0.0, 20.16, 23.0], [1.56, 21.06, 26.57], [3.14, 20.11, 28.1], [1.48, 21.08, 29.65], [2.48, 13.23, 42.83], [0.89, 14.79, 42.35], [2.48, 13.22, 40.54], [0.89, 14.8, 39.92], [2.48, 14.8, 38.83], [0.89, 16.37, 38.15], [2.48, 14.8, 36.4], [0.89, 13.23, 35.69], [0.9, 14.81, 34.63], [2.48, 16.36, 33.99], [0.99, 14.84, 32.0], [2.48, 16.41, 31.78], [2.48, 10.08, 42.83], [0.89, 11.65, 42.35], [2.48, 10.08, 40.54], [0.89, 11.65, 39.92], [2.48, 11.65, 38.83], [0.89, 13.23, 38.15], [2.48, 11.66, 36.39], [0.89, 10.08, 35.7], [0.89, 11.67, 34.62], [2.48, 13.26, 33.99], [0.88, 11.67, 32.14], [2.49, 13.24, 31.75], [2.48, 6.94, 42.83], [0.89, 8.51, 42.35], [2.48, 6.94, 40.54], [0.89, 8.51, 39.92], [2.48, 8.51, 38.83], [0.89, 10.08, 38.15], [2.48, 8.51, 36.39], [0.89, 6.93, 35.69], [0.89, 8.5, 34.61], [2.48, 10.09, 33.99], [0.88, 8.5, 32.13], [2.5, 10.09, 31.76], [2.48, 3.8, 42.83], [0.89, 5.37, 42.35], [2.48, 3.8, 40.54], [0.89, 5.37, 39.92], [2.48, 5.37, 38.83], [0.89, 6.94, 38.15], [2.48, 5.37, 36.4], [0.89, 3.8, 35.69], [0.89, 5.36, 34.63], [2.48, 6.91, 33.99], [0.98, 5.34, 32.01], [2.49, 6.93, 31.76], [2.48, 0.66, 42.83], [0.89, 2.23, 42.35], [2.48, 0.66, 40.54], [0.89, 2.23, 39.92], [2.48, 2.23, 38.83], [0.89, 3.8, 38.15], [2.48, 2.23, 36.4], [0.89, 0.66, 35.71], [0.88, 2.23, 34.64], [2.48, 3.8, 33.99], [0.78, 2.2, 32.07], [2.48, 3.77, 31.78], [2.48, 19.51, 42.83], [0.89, 21.08, 42.35], [2.48, 19.51, 40.54], [0.89, 21.08, 39.92], [2.48, 21.08, 38.83], [0.89, 0.66, 38.15], [2.48, 21.08, 36.41], [0.89, 19.51, 35.71], [0.89, 21.08, 34.65], [2.47, 0.65, 34.02], [0.98, 21.09, 32.09], [2.46, 0.65, 31.82], [2.48, 16.37, 42.83], [0.89, 17.94, 42.35], [2.48, 16.37, 40.54], [0.89, 17.94, 39.92], [2.48, 17.94, 38.83], [0.89, 19.51, 38.15], [2.48, 17.93, 36.4], [0.89, 16.37, 35.69], [0.88, 17.94, 34.64], [2.47, 19.51, 34.02], [0.78, 17.98, 32.07], [2.46, 19.53, 31.82]], "largest_force_eV_per_A": 0.068}, "run_times": ["structure search with the learned potential PET-MAD and D3 (180 atoms): 310 s on 16 vCPUs (AMD EPYC).", "r²SCAN+rVV10 potentials and edges of a bulk crystal in our DFT code (6 atoms): 5 s on 16 vCPUs (Intel Xeon).", "HSE06 band edges of a bulk crystal in our DFT code (6 atoms): 6 s on 16 vCPUs (AMD EPYC).", "r²SCAN+rVV10 relaxation of a slab in our DFT code, 3 runs (84 to 180 atoms): 88 to 1,047 s each on 16 vCPUs (AMD EPYC).", "r²SCAN+rVV10 single point of a slab in our DFT code (180 atoms): 250 s on 60 vCPUs (Intel Xeon).", "r²SCAN+rVV10 single point of a slab in our DFT code, 2 runs (84 to 96 atoms): 109 to 136 s each on 16 vCPUs (AMD EPYC)."]}